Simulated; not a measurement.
{"series": "Diffusion of Ta along the Σ9 (221)[1-10] symmetric tilt boundary of metals", "what_changes": "the host", "about": "These values are gathered from the members' own records, and the series may have further members that aren't given here. A pair of members is compared in the methods that have both. The methods disagree on it if two put it in opposite orders, each by more than any stated margin, and it's otherwise too close to tell if one is within that margin. Signs are counted likewise. A percentage is null where the mean size is within the margin. Agreement between methods doesn't show that they're right.", "quantities": [{"quantity": "activation energy in the easiest direction, in eV", "methods_and_checks": ["r²SCAN forms and saddles in the DFT code, from a learned potential's search, with the other methods as single points on those structures, scaled to their own lattices. They're at 0 K, with one defect in a small periodic cell. Each activation energy counts from the lowest state in its own cell, so a boundary that binds the mover can have a higher one than the crystal and still carry more. H, B, C, N and O were made to travel only as interstitials. This sort missed its lab check, of activation energies in metals. Differences between guests in one metal were off by 0.41 eV, or 148% of their measured size. Differences between metals' self-diffusion were off by 0.50 eV, or 54% of their measured size. Most guests' measurements are of the triple product, which includes segregation, and were compared with the route's top over the guest in the perfect crystal. The median of three of our higher-energy boundaries stood for a polycrystal. Each was taken in its easiest direction, though a real polycrystal needs the harder ones too."], "members": [{"member": "Cu (fcc)", "r²SCAN": 1.21, "PBEsol": 1.24, "RPBE": 1.11}, {"member": "Mo (bcc)", "r²SCAN": 2.24, "PBEsol": 2.21, "RPBE": 2.08}, {"member": "Rh (fcc)", "r²SCAN": 2.65, "PBEsol": 2.73, "RPBE": 2.45}, {"member": "Ir (fcc)", "r²SCAN": 3.02, "PBEsol": 3.12, "RPBE": 2.78}], "agreement": {"margin": 0.05, "all methods": {"on_each_member's_sign": {"agree": 4, "disagree": 0}, "on_each_pair's_order": {"agree": 6, "disagree": 0}}, "PBEsol against r²SCAN": {"on_each_member's_sign": {"agree": 4, "disagree": 0}, "on_each_pair's_order": {"agree": 6, "disagree": 0}, "mean_difference": 0.045, "mean_absolute_difference_as_percent_of_the_mean_size": 2.6, "mean_absolute_difference_in_changes_between_members_as_percent_of_their_mean_size": 7.5}, "RPBE against r²SCAN": {"on_each_member's_sign": {"agree": 4, "disagree": 0}, "on_each_pair's_order": {"agree": 6, "disagree": 0}, "mean_difference": -0.175, "mean_absolute_difference_as_percent_of_the_mean_size": 7.7, "mean_absolute_difference_in_changes_between_members_as_percent_of_their_mean_size": 7.9}}}, {"quantity": "segregation energy of the lowest state, in eV (negative where it's bound)", "methods_and_checks": ["r²SCAN forms and saddles in the DFT code, from a learned potential's search, with the other methods as single points on those structures, scaled to their own lattices. They're at 0 K, with one defect in a small periodic cell. Each activation energy counts from the lowest state in its own cell, so a boundary that binds the mover can have a higher one than the crystal and still carry more. H, B, C, N and O were made to travel only as interstitials. This sort missed its lab check, of activation energies in metals. Differences between guests in one metal were off by 0.41 eV, or 148% of their measured size. Differences between metals' self-diffusion were off by 0.50 eV, or 54% of their measured size. Most guests' measurements are of the triple product, which includes segregation, and were compared with the route's top over the guest in the perfect crystal. The median of three of our higher-energy boundaries stood for a polycrystal. Each was taken in its easiest direction, though a real polycrystal needs the harder ones too."], "members": [{"member": "Cu (fcc)", "r²SCAN": -0.31, "PBEsol": -0.32, "RPBE": -0.18}, {"member": "Mo (bcc)", "r²SCAN": -0.36, "PBEsol": -0.35, "RPBE": -0.34}, {"member": "Rh (fcc)", "r²SCAN": -0.21, "PBEsol": -0.22, "RPBE": -0.19}, {"member": "Ir (fcc)", "r²SCAN": -0.26, "PBEsol": -0.26, "RPBE": -0.24}], "agreement": {"margin": 0.05, "all methods": {"on_each_member's_sign": {"agree": 4, "disagree": 0}, "on_each_pair's_order": {"agree": 2, "disagree": 1, "too_close_to_tell": 3}}, "PBEsol against r²SCAN": {"on_each_member's_sign": {"agree": 4, "disagree": 0}, "on_each_pair's_order": {"agree": 3, "disagree": 0, "too_close_to_tell": 3}, "mean_difference": -0.0025, "mean_absolute_difference_as_percent_of_the_mean_size": 2.6, "mean_absolute_difference_in_changes_between_members_as_percent_of_their_mean_size": 14.0}, "RPBE against r²SCAN": {"on_each_member's_sign": {"agree": 4, "disagree": 0}, "on_each_pair's_order": {"agree": 2, "disagree": 0, "too_close_to_tell": 4}, "mean_difference": 0.0475, "mean_absolute_difference_as_percent_of_the_mean_size": 16.7, "mean_absolute_difference_in_changes_between_members_as_percent_of_their_mean_size": 66.0}}}, {"quantity": "activation energy in the easiest direction less the perfect crystal's, in eV", "methods_and_checks": ["r²SCAN forms and saddles in the DFT code, from a learned potential's search, with the other methods as single points on those structures, scaled to their own lattices. They're at 0 K, with one defect in a small periodic cell. Each activation energy counts from the lowest state in its own cell, so a boundary that binds the mover can have a higher one than the crystal and still carry more. H, B, C, N and O were made to travel only as interstitials. This sort missed its lab check, of activation energies in metals. Differences between guests in one metal were off by 0.41 eV, or 148% of their measured size. Differences between metals' self-diffusion were off by 0.50 eV, or 54% of their measured size. Most guests' measurements are of the triple product, which includes segregation, and were compared with the route's top over the guest in the perfect crystal. The median of three of our higher-energy boundaries stood for a polycrystal. Each was taken in its easiest direction, though a real polycrystal needs the harder ones too."], "members": [{"member": "Cu (fcc)", "r²SCAN": -0.67, "PBEsol": -0.73, "RPBE": -0.65}, {"member": "Mo (bcc)", "r²SCAN": -2.25, "PBEsol": -2.08, "RPBE": -1.93}, {"member": "Rh (fcc)", "r²SCAN": -1.06, "PBEsol": -1.32, "RPBE": -1.0}, {"member": "Ir (fcc)", "r²SCAN": -1.36, "PBEsol": -1.61, "RPBE": -1.33}], "agreement": {"margin": 0.05, "all methods": {"on_each_member's_sign": {"agree": 4, "disagree": 0}, "on_each_pair's_order": {"agree": 6, "disagree": 0}}, "PBEsol against r²SCAN": {"on_each_member's_sign": {"agree": 4, "disagree": 0}, "on_each_pair's_order": {"agree": 6, "disagree": 0}, "mean_difference": -0.1, "mean_absolute_difference_as_percent_of_the_mean_size": 13.9, "mean_absolute_difference_in_changes_between_members_as_percent_of_their_mean_size": 29.4}, "RPBE against r²SCAN": {"on_each_member's_sign": {"agree": 4, "disagree": 0}, "on_each_pair's_order": {"agree": 6, "disagree": 0}, "mean_difference": 0.108, "mean_absolute_difference_as_percent_of_the_mean_size": 8.1, "mean_absolute_difference_in_changes_between_members_as_percent_of_their_mean_size": 18.5}}}, {"quantity": "activation energy of that mover's dilute flux in the easiest direction less the perfect crystal's, in eV (with the segregation energy counted)", "methods_and_checks": ["r²SCAN forms and saddles in the DFT code, from a learned potential's search, with the other methods as single points on those structures, scaled to their own lattices. They're at 0 K, with one defect in a small periodic cell. Each activation energy counts from the lowest state in its own cell, so a boundary that binds the mover can have a higher one than the crystal and still carry more. H, B, C, N and O were made to travel only as interstitials. This sort missed its lab check, of activation energies in metals. Differences between guests in one metal were off by 0.41 eV, or 148% of their measured size. Differences between metals' self-diffusion were off by 0.50 eV, or 54% of their measured size. Most guests' measurements are of the triple product, which includes segregation, and were compared with the route's top over the guest in the perfect crystal. The median of three of our higher-energy boundaries stood for a polycrystal. Each was taken in its easiest direction, though a real polycrystal needs the harder ones too."], "members": [{"member": "Cu (fcc)", "r²SCAN": -0.98, "PBEsol": -1.05, "RPBE": -0.83}, {"member": "Mo (bcc)", "r²SCAN": -2.61, "PBEsol": -2.44, "RPBE": -2.27}, {"member": "Rh (fcc)", "r²SCAN": -1.27, "PBEsol": -1.54, "RPBE": -1.19}, {"member": "Ir (fcc)", "r²SCAN": -1.63, "PBEsol": -1.87, "RPBE": -1.57}], "agreement": {"margin": 0.05, "all methods": {"on_each_member's_sign": {"agree": 4, "disagree": 0}, "on_each_pair's_order": {"agree": 6, "disagree": 0}}, "PBEsol against r²SCAN": {"on_each_member's_sign": {"agree": 4, "disagree": 0}, "on_each_pair's_order": {"agree": 6, "disagree": 0}, "mean_difference": -0.103, "mean_absolute_difference_as_percent_of_the_mean_size": 11.6, "mean_absolute_difference_in_changes_between_members_as_percent_of_their_mean_size": 28.4}, "RPBE against r²SCAN": {"on_each_member's_sign": {"agree": 4, "disagree": 0}, "on_each_pair's_order": {"agree": 6, "disagree": 0}, "mean_difference": 0.157, "mean_absolute_difference_as_percent_of_the_mean_size": 9.7, "mean_absolute_difference_in_changes_between_members_as_percent_of_their_mean_size": 17.3}}}]}